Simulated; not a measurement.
{"material": "P6₃/mmc Ti₂AlC(0001) on P4/nmm LaOCl(001)", "family": "metals on semiconductors and insulators", "design": {"substrate": "LaOCl", "film": "Ti2AlC", "fit": 1}, "method": "One abrupt interface between two stoichiometric slabs in vacuum, at 0 K, with the film strained to the substrate. Indices are on the axes of each space group's standard setting. Each crystal was relaxed beforehand in r²SCAN+rVV10 in VASP. The learned potential PET-MAD ranked its faces and endings, and with D3 chose the arrangement, and but for magnetic metals and some other magnets set the film's thinning and inner displacements and each slab's far face, which DFT holds as they are. r²SCAN+rVV10 in our DFT code (PAW, 480 eV, dipole correction) relaxed up to 6 Å on each side of the interface, and the same atoms of each slab alone, for up to three pairs of endings. The values are those of the pair with the highest work of separation less the cost of its two cuts, which is the potential's less what the bare slabs gain in DFT. Band edges are those of the unstrained bulk crystals in HSE06, plus any spin–orbit shift from r²SCAN in VASP, lined up by the atoms' potentials in each slab's middle, and followed to the interface along any field there.", "check_against_measurements": {"summary": "The barriers were compared with published measurements on 249 pairs, whatever face was measured and with a pair's two barriers related by its measured gap, and were 0.45 eV off for electrons and 0.53 for holes (root mean square), with the largest misses on wide gaps. Their differences between two substrates under one metal beat predicting none, though for electrons only narrowly without the gaps of over 5 eV, but those between two metals on one substrate didn't: they were 0.44 eV off against 0.38, though 70% of those measured at 0.2 eV or more had the right sign. The works were compared with those of 62 pairs, mostly from liquid drops on ceramics or glass and then raised by 28% (the median by which the solid metals' calculated surface energies exceed their liquids' measured surface tensions), and were 0.76 J/m² too high on average, most of all on nitrides, SiC and diamond, and their differences were worse than predicting none (1.04 against 0.54 J/m²). The dipole is unchecked. Where two metals' barriers were calculated to differ by 0.65 eV or more, the measured difference was typically a third of that, so a ranking of metals is the calculation's, and may not hold in real contacts. The 25 electron barriers that were calculated at 0.6 eV or less, with 1.5 eV or more for holes, were 0.5 eV too low on average. About a fifth of the library was added after this comparison: most of its magnets, ordered alloys and semimetals, every crystal of over 24 atoms, and those with Pr, Nd or a noble gas. Eleven electron barriers with those metals, seven of them Cr's, were then 0.77 eV off, or 0.43 without Cr on BN, which was 2.2 eV too low. Three more were stopped unfinished.", "properties": {"electron barrier": {"bar": "missed, with an error in a change of substrate of 0.63 eV, against a bar of 0.40 and 1.31 for predicting no change", "least_change_taken_as_resolved": "0.65 eV"}, "hole barrier": {"bar": "missed, with an error in a change of substrate of 0.80 eV, against a bar of 0.40 and 1.71 for predicting no change", "least_change_taken_as_resolved": "0.8 eV"}}, "failed": {"a barrier's change between two metals on one substrate": "an error of 0.44 eV, against a bar of 0.40 and 0.38 for predicting no change", "work of separation": "an error in a change of 1.04 J/m², against a bar of 0.45 and 0.54 for predicting no change"}}, "known_limit": "Against measurements of liquid metals on crystals with a gap, this method's works of separation did worse than predicting no change. They are those of ideal, clean faces, and can be many times the measured ones, above all on diamond, SiC and nitrides.", "warnings": ["Nothing tests how far the two crystals would react in time, or whether this interface could be grown. Other faces, endings or oxygen contents can give very different values."], "substrate": {"formula": "LaOCl", "space_group": "P4/nmm", "lattice_lengths_A": [4.099, 4.099, 6.889], "face": "(001)", "cells_in_the_ending": 1, "outer_planes_before_relaxing": "Cl, La at 1.3 Å, O₂ at 2.5 Å", "on_the_relaxed_bare_face": "each element's outermost atom lies at a depth of 0.0 Å for Cl, 1.4 Å for La and 2.6 Å for O", "hse06_gap_eV": 5.6, "r2scan_rvv10_gap_without_spin_orbit_coupling_eV": 4.47, "spin_orbit_coupling_included": true, "bare_ionisation_energy_eV": 8.01, "bare_electron_affinity_eV": 2.41}, "film": {"formula": "Ti2AlC", "space_group": "P6_3/mmc", "lattice_lengths_A": [3.052, 3.052, 13.682], "face": "(0001)", "cells_in_the_ending": 1, "outer_planes_before_relaxing": "Ti, C at 1.1 Å, Ti at 2.3 Å", "on_the_relaxed_bare_face": "each element's outermost atom lies at a depth of 0.0 Å for Ti, 1.1 Å for C and 4.6 Å for Al", "note": "The lattice lengths are the unstrained crystal's, and the bare levels the strained film's.", "bare_work_function_eV": 4.8}, "fit": "15 cells of Ti₂AlC(0001) on 7 of LaOCl(001), with [1-210] along [120], in 117.6 Å² and 246 atoms; the film is strained by +0.5% and −3.3% in the plane and +0.9% along its normal", "values": {"electron_barrier_eV": 1.01, "hole_barrier_eV": 4.59, "work_of_separation_J_per_m2": 1.2, "shortest_distance_across_A": 2.45, "interface_dipole_eV": 1.38}, "standard_errors": {}, "definitions": {"electron_barrier_eV": "The substrate's conduction edge less the Fermi level.", "hole_barrier_eV": "The Fermi level less the substrate's valence edge.", "work_of_separation_J_per_m2": "The energy to part the interface into two relaxed slabs, with the film still strained.", "shortest_distance_across_A": "The shortest distance between an atom of the substrate and one of the film.", "interface_dipole_eV": "How far joining raises the film's levels against the substrate's, from where a common vacuum level puts them."}, "search": ["the learned potential PET-MAD, with D3's dispersion, relaxed 32 placings of 2 pairs of endings, and has a work of separation of 1.49 J/m² for this one", "LaOCl ends, before relaxing and in one cell of its face, in Cl, La at 1.3 Å, O₂ at 2.5 Å", "Ti₂AlC ends, before relaxing and in one cell of its face, in Ti, C at 1.1 Å, Ti at 2.3 Å"], "other_endings": ["in the same DFT with Ti₂AlC ending in Al, Ti at 2.3 Å, which ranks 0.99 J/m² behind: electron barrier 1.44 eV, hole barrier 4.16 eV, dipole +0.39 eV and work of separation 0.22 J/m², with a bare work function of 4.24 eV for Ti₂AlC and Al–Cl nearest across (its joined cell's furthest atom, of Al, moved 0.12 Å)"], "bonding": "shortest distance across 2.45 Å (Ti–Cl, the film's atom first); contacts within 1.17 times their covalent radii and 0.7 Å of both atoms' shortest: Ti–Cl 16.2 per nm² at 2.45–2.82 Å", "structure": {"cell_A": [[4.099, 8.198, 0.0], [-12.297, 4.099, 0.0], [0.0, 0.0, 46.08]], "symbols": "Cl La O O La Cl Cl La O O La Cl Cl La O O La Cl Cl La O O La Cl Cl La O O La Cl Cl La O O La Cl Cl La O O La Cl Cl La O O La Cl Cl La O O La Cl Cl La O O La Cl Cl La O O La Cl Cl La O O La Cl Cl La O O La Cl Cl La O O La Cl Cl La O O La Cl Cl La O O La Cl Cl La O O La Cl Cl La O O La Cl Cl La O O La Cl Cl La O O La Cl Cl La O O La Cl Al Ti C Ti Al Ti C Ti Al Ti C Ti Al Ti C Ti Al Ti C Ti Al Ti C Ti Al Ti C Ti Al Ti C Ti Al Ti C Ti Al Ti C Ti Al Ti C Ti Al Ti C Ti Al Ti C Ti Al Ti C Ti Al Ti C Ti Al Ti C Ti Al Ti C Ti Al Ti C Ti Al Ti C Ti Al Ti C Ti Al Ti C Ti Al Ti C Ti Al Ti C Ti Al Ti C Ti Al Ti C Ti Al Ti C Ti Al Ti C Ti Al Ti C Ti Al Ti C Ti Al Ti C Ti", "substrate_atoms": 126, "positions_from_the_learned_potential_A": [[-6.15, 4.1, 6.8], [-8.2, 6.15, 8.21], [-8.19, 4.1, 9.42], [-6.14, 6.15, 9.42], [-6.15, 4.1, 10.63], [-8.2, 6.15, 11.98], [-6.15, 4.1, 13.79], [-8.2, 6.15, 15.12], [-8.2, 4.1, 16.33], [-6.15, 6.15, 16.33], [-6.15, 4.1, 17.54], [-8.2, 6.15, 18.87], [-6.15, 4.1, 20.68], [-8.2, 6.17, 21.99], [-8.18, 4.12, 23.27], [-6.13, 6.16, 23.26], [-6.15, 4.12, 24.41], [-8.09, 6.68, 26.01], [-6.15, 8.2, 6.8], [-8.2, 10.25, 8.21], [-8.19, 8.2, 9.42], [-6.14, 10.25, 9.42], [-6.15, 8.2, 10.63], [-8.2, 10.25, 11.98], [-6.15, 8.2, 13.79], [-8.2, 10.25, 15.12], [-8.2, 8.2, 16.33], [-6.15, 10.25, 16.33], [-6.15, 8.2, 17.54], [-8.2, 10.25, 18.87], [-6.15, 8.2, 20.68], [-8.19, 10.25, 21.94], [-8.19, 8.2, 23.18], [-6.09, 10.27, 23.16], [-6.11, 8.26, 24.34], [-8.19, 10.25, 25.45], [-2.05, 4.1, 6.8], [-4.1, 6.15, 8.21], [-4.09, 4.1, 9.42], [-2.05, 6.15, 9.42], [-2.05, 4.1, 10.63], [-4.1, 6.15, 11.98], [-2.05, 4.1, 13.79], [-4.1, 6.15, 15.12], [-4.1, 4.1, 16.33], [-2.05, 6.15, 16.33], [-2.05, 4.1, 17.54], [-4.1, 6.15, 18.87], [-2.05, 4.1, 20.68], [-4.11, 6.13, 21.95], [-4.09, 4.1, 23.26], [-2.05, 6.11, 23.18], [-2.05, 4.06, 24.41], [-3.72, 6.26, 25.95], [-2.05, 8.2, 6.8], [-4.1, 10.25, 8.21], [-4.09, 8.2, 9.42], [-6.14, 2.05, 9.42], [-2.05, 8.2, 10.63], [-4.1, 10.25, 11.98], [-2.05, 8.2, 13.79], [-4.1, 10.25, 15.12], [-4.1, 8.2, 16.33], [-6.15, 2.05, 16.33], [-2.05, 8.2, 17.54], [-4.1, 10.25, 18.87], [-2.05, 8.2, 20.68], [-4.08, 10.28, 21.91], [-4.09, 8.2, 23.14], [-6.14, 2.09, 23.16], [-2.05, 8.2, 24.24], [-3.85, 9.98, 25.87], [-10.25, 4.1, 6.8], [0.0, 2.05, 8.21], [-12.29, 4.1, 9.42], [-10.24, 6.15, 9.42], [-10.24, 4.1, 10.63], [-0.0, 2.05, 11.98], [-10.25, 4.1, 13.79], [-0.0, 2.05, 15.12], [0.0, 0.0, 16.33], [-10.25, 6.15, 16.33], [-10.25, 4.1, 17.54], [-0.0, 2.05, 18.87], [-10.25, 4.1, 20.68], [0.01, 2.03, 21.99], [-0.0, 0.0, 23.18], [-10.24, 6.15, 23.3], [-10.22, 4.06, 24.4], [-0.12, 1.43, 26.08], [2.05, 4.1, 6.8], [0.0, 6.15, 8.21], [0.01, 4.1, 9.42], [2.05, 6.15, 9.42], [-10.24, 8.2, 10.63], [-0.0, 6.15, 11.98], [2.05, 4.1, 13.79], [-0.0, 6.15, 15.12], [-0.0, 4.1, 16.33], [2.05, 6.15, 16.33], [2.05, 4.1, 17.54], [-0.0, 6.15, 18.87], [2.05, 4.1, 20.68], [-0.02, 6.11, 21.91], [-0.01, 4.08, 23.28], [2.0, 6.13, 23.16], [2.04, 4.15, 24.41], [-0.27, 6.46, 25.93], [2.05, 8.2, 6.8], [-4.1, 2.05, 8.21], [0.01, 8.2, 9.42], [-2.05, 2.05, 9.42], [2.05, 8.2, 10.63], [-4.1, 2.05, 11.98], [2.05, 8.2, 13.79], [-4.1, 2.05, 15.12], [-0.0, 8.2, 16.33], [-2.05, 2.05, 16.33], [2.05, 8.2, 17.54], [-4.1, 2.05, 18.87], [2.05, 8.2, 20.68], [-4.09, 2.07, 21.94], [0.0, 8.19, 23.14], [-2.05, 2.03, 23.26], [2.01, 8.13, 24.33], [-4.4, 1.92, 25.87], [1.18, 4.12, 39.28], [-9.55, 7.5, 37.04], [-9.64, 9.23, 35.86], [1.21, 4.13, 34.71], [-9.53, 7.5, 32.45], [1.19, 4.14, 30.2], [-9.63, 9.22, 29.04], [-9.56, 7.49, 27.93], [-1.82, 3.84, 39.28], [-0.26, 3.12, 37.04], [-0.35, 4.85, 35.86], [-1.8, 3.85, 34.71], [-0.24, 3.13, 32.45], [-1.8, 3.87, 30.18], [-0.35, 4.87, 29.0], [-0.26, 3.13, 27.87], [-6.47, 6.03, 39.28], [-4.91, 5.31, 37.04], [-4.99, 7.04, 35.86], [-6.45, 6.04, 34.71], [-4.89, 5.31, 32.45], [-6.44, 6.02, 30.21], [-5.0, 7.04, 29.0], [-4.95, 5.29, 27.89], [-9.48, 5.76, 39.28], [-7.91, 5.04, 37.04], [-8.0, 6.77, 35.86], [-9.45, 5.77, 34.71], [-7.89, 5.04, 32.45], [-9.46, 5.76, 30.22], [-8.01, 6.75, 29.09], [-7.93, 5.03, 27.88], [-0.18, 1.38, 39.28], [-10.92, 4.76, 37.04], [-11.0, 6.49, 35.86], [-0.16, 1.39, 34.71], [-10.9, 4.77, 32.45], [-0.16, 1.4, 30.22], [-11.01, 6.49, 29.05], [-10.9, 4.76, 27.94], [-3.19, 1.11, 39.28], [2.47, 8.59, 37.04], [-1.71, 2.12, 35.86], [-3.17, 1.12, 34.71], [2.49, 8.59, 32.45], [-3.18, 1.12, 30.18], [-1.71, 2.13, 29.03], [2.5, 8.61, 27.93], [-4.83, 3.57, 39.28], [-3.27, 2.85, 37.04], [-3.35, 4.58, 35.86], [-4.81, 3.58, 34.71], [-3.25, 2.85, 32.45], [-4.8, 3.57, 30.18], [-3.36, 4.59, 29.0], [-3.26, 2.86, 27.88], [-7.84, 3.3, 39.28], [-6.27, 2.58, 37.04], [-6.36, 4.31, 35.86], [-7.81, 3.31, 34.71], [-6.25, 2.58, 32.45], [-7.81, 3.29, 30.19], [-6.37, 4.29, 29.03], [-6.28, 2.59, 27.82], [-6.74, 11.22, 39.28], [-5.18, 10.5, 37.04], [-9.37, 4.03, 35.86], [-6.72, 11.23, 34.71], [-5.16, 10.51, 32.45], [-6.73, 11.22, 30.2], [-9.36, 4.03, 29.06], [-5.2, 10.52, 27.87], [2.55, 6.85, 39.28], [-8.19, 10.23, 37.04], [-8.27, 11.96, 35.86], [2.57, 6.86, 34.71], [-8.17, 10.23, 32.45], [2.56, 6.86, 30.18], [-8.27, 11.95, 29.03], [-8.19, 10.21, 27.84], [-0.46, 6.58, 39.28], [1.1, 5.86, 37.04], [1.02, 7.59, 35.86], [-0.43, 6.59, 34.71], [1.12, 5.86, 32.45], [-0.45, 6.6, 30.15], [1.02, 7.59, 28.99], [1.12, 5.82, 27.87], [-2.1, 9.04, 39.28], [-0.54, 8.32, 37.04], [-4.72, 1.85, 35.86], [-2.07, 9.05, 34.71], [-0.51, 8.32, 32.45], [-2.07, 9.04, 30.15], [-4.73, 1.85, 29.0], [-0.5, 8.34, 27.81], [-5.1, 8.76, 39.28], [-3.54, 8.04, 37.04], [-3.63, 9.77, 35.86], [-5.08, 8.77, 34.71], [-3.52, 8.05, 32.45], [-5.07, 8.77, 30.18], [-3.63, 9.78, 29.0], [-3.59, 8.07, 27.81], [-8.11, 8.49, 39.28], [-6.55, 7.77, 37.04], [-6.63, 9.5, 35.86], [-8.09, 8.5, 34.71], [-6.53, 7.77, 32.45], [-8.09, 8.5, 30.21], [-6.64, 9.49, 29.02], [-6.61, 7.74, 27.93], [-3.46, 6.3, 39.28], [-1.9, 5.58, 37.04], [-1.99, 7.31, 35.86], [-3.44, 6.31, 34.71], [-1.88, 5.59, 32.45], [-3.43, 6.33, 30.16], [-1.99, 7.33, 28.92], [-1.91, 5.56, 27.82]], "relaxed_positions_A": [[-6.15, 4.1, 6.8], [-8.2, 6.15, 8.21], [-8.19, 4.1, 9.42], [-6.14, 6.15, 9.42], [-6.15, 4.1, 10.63], [-8.2, 6.15, 11.98], [-6.15, 4.1, 13.79], [-8.2, 6.15, 15.12], [-8.2, 4.1, 16.33], [-6.15, 6.15, 16.33], [-6.15, 4.1, 17.54], [-8.2, 6.15, 18.87], [-6.15, 4.1, 20.68], [-8.19, 6.16, 22.05], [-8.18, 4.12, 23.29], [-6.13, 6.16, 23.3], [-6.15, 4.1, 24.46], [-8.07, 6.73, 26.07], [-6.15, 8.2, 6.8], [-8.2, 10.25, 8.21], [-8.19, 8.2, 9.42], [-6.14, 10.25, 9.42], [-6.15, 8.2, 10.63], [-8.2, 10.25, 11.98], [-6.15, 8.2, 13.79], [-8.2, 10.25, 15.12], [-8.2, 8.2, 16.33], [-6.15, 10.25, 16.33], [-6.15, 8.2, 17.54], [-8.2, 10.25, 18.87], [-6.15, 8.2, 20.68], [-8.19, 10.25, 22.0], [-8.18, 8.19, 23.18], [-6.09, 10.26, 23.17], [-6.09, 8.27, 24.42], [-8.18, 10.24, 25.44], [-2.05, 4.1, 6.8], [-4.1, 6.15, 8.21], [-4.09, 4.1, 9.42], [-2.05, 6.15, 9.42], [-2.05, 4.1, 10.63], [-4.1, 6.15, 11.98], [-2.05, 4.1, 13.79], [-4.1, 6.15, 15.12], [-4.1, 4.1, 16.33], [-2.05, 6.15, 16.33], [-2.05, 4.1, 17.54], [-4.1, 6.15, 18.87], [-2.05, 4.1, 20.68], [-4.11, 6.14, 22.0], [-4.1, 4.1, 23.27], [-2.05, 6.13, 23.19], [-2.05, 4.1, 24.46], [-3.73, 6.26, 26.0], [-2.05, 8.2, 6.8], [-4.1, 10.25, 8.21], [-4.09, 8.2, 9.42], [-6.14, 2.05, 9.42], [-2.05, 8.2, 10.63], [-4.1, 10.25, 11.98], [-2.05, 8.2, 13.79], [-4.1, 10.25, 15.12], [-4.1, 8.2, 16.33], [-6.15, 2.05, 16.33], [-2.05, 8.2, 17.54], [-4.1, 10.25, 18.87], [-2.05, 8.2, 20.68], [-4.08, 10.28, 21.96], [-4.08, 8.2, 23.17], [-6.14, 2.07, 23.17], [-2.05, 8.21, 24.35], [-3.84, 10.04, 25.89], [-10.25, 4.1, 6.8], [0.0, 2.05, 8.21], [-12.29, 4.1, 9.42], [-10.24, 6.15, 9.42], [-10.24, 4.1, 10.63], [0.0, 2.05, 11.98], [-10.25, 4.1, 13.79], [0.0, 2.05, 15.12], [0.0, 0.0, 16.33], [-10.25, 6.15, 16.33], [-10.25, 4.1, 17.54], [0.0, 2.05, 18.87], [-10.25, 4.1, 20.68], [-0.0, 2.03, 22.05], [-0.01, 0.0, 23.19], [-10.25, 6.15, 23.32], [-10.24, 4.06, 24.45], [-0.14, 1.37, 26.14], [2.05, 4.1, 6.8], [0.0, 6.15, 8.21], [0.01, 4.1, 9.42], [2.05, 6.15, 9.42], [-10.24, 8.2, 10.63], [0.0, 6.15, 11.98], [2.05, 4.1, 13.79], [0.0, 6.15, 15.12], [0.0, 4.1, 16.33], [2.05, 6.15, 16.33], [2.05, 4.1, 17.54], [0.0, 6.15, 18.87], [2.05, 4.1, 20.68], [-0.02, 6.12, 21.97], [-0.01, 4.08, 23.3], [1.99, 6.13, 23.18], [2.06, 4.13, 24.44], [-0.3, 6.43, 25.98], [2.05, 8.2, 6.8], [-4.1, 2.05, 8.21], [0.01, 8.2, 9.42], [-2.05, 2.05, 9.42], [2.05, 8.2, 10.63], [-4.1, 2.05, 11.98], [2.05, 8.2, 13.79], [-4.1, 2.05, 15.12], [0.0, 8.2, 16.33], [-2.05, 2.05, 16.33], [2.05, 8.2, 17.54], [-4.1, 2.05, 18.87], [2.05, 8.2, 20.68], [-4.09, 2.06, 22.01], [-0.01, 8.19, 23.17], [-2.06, 2.03, 23.3], [2.0, 8.13, 24.43], [-4.4, 1.93, 25.89], [1.19, 4.12, 39.36], [-9.55, 7.49, 37.12], [-9.63, 9.22, 35.94], [1.21, 4.12, 34.79], [-9.53, 7.5, 32.53], [1.18, 4.14, 30.26], [-9.64, 9.22, 29.1], [-9.57, 7.48, 28.0], [-1.82, 3.84, 39.36], [-0.25, 3.12, 37.12], [-0.34, 4.85, 35.94], [-1.79, 3.85, 34.79], [-0.23, 3.13, 32.53], [-1.81, 3.87, 30.24], [-0.35, 4.87, 29.05], [-0.26, 3.13, 27.94], [-6.46, 6.03, 39.36], [-4.9, 5.31, 37.12], [-4.99, 7.04, 35.94], [-6.44, 6.04, 34.79], [-4.88, 5.31, 32.53], [-6.45, 6.02, 30.27], [-5.02, 7.04, 29.06], [-4.97, 5.29, 27.97], [-9.47, 5.75, 39.36], [-7.91, 5.03, 37.12], [-7.99, 6.76, 35.94], [-9.44, 5.76, 34.79], [-7.89, 5.04, 32.53], [-9.47, 5.75, 30.29], [-8.03, 6.75, 29.16], [-7.93, 5.04, 27.97], [-0.18, 1.38, 39.36], [-10.91, 4.76, 37.12], [-11.0, 6.49, 35.94], [-0.15, 1.39, 34.79], [-10.89, 4.77, 32.53], [-0.17, 1.4, 30.27], [-11.02, 6.49, 29.1], [-10.89, 4.75, 28.01], [-3.18, 1.11, 39.36], [2.48, 8.59, 37.12], [-1.71, 2.12, 35.94], [-3.16, 1.12, 34.79], [2.5, 8.59, 32.53], [-3.18, 1.12, 30.25], [-1.72, 2.13, 29.08], [2.48, 8.57, 28.01], [-4.82, 3.57, 39.36], [-3.26, 2.85, 37.12], [-3.35, 4.58, 35.94], [-4.8, 3.58, 34.79], [-3.24, 2.85, 32.53], [-4.81, 3.57, 30.25], [-3.38, 4.58, 29.06], [-3.26, 2.85, 27.94], [-7.83, 3.3, 39.36], [-6.27, 2.57, 37.12], [-6.35, 4.31, 35.94], [-7.8, 3.3, 34.79], [-6.25, 2.58, 32.53], [-7.82, 3.29, 30.25], [-6.39, 4.29, 29.11], [-6.27, 2.6, 27.89], [-6.74, 11.22, 39.36], [-5.17, 10.5, 37.12], [-9.36, 4.03, 35.94], [-6.71, 11.23, 34.79], [-5.15, 10.5, 32.53], [-6.74, 11.21, 30.27], [-9.36, 4.02, 29.13], [-5.23, 10.5, 27.94], [2.56, 6.85, 39.36], [-8.18, 10.23, 37.12], [-8.27, 11.96, 35.94], [2.58, 6.86, 34.79], [-8.16, 10.23, 32.53], [2.56, 6.85, 30.26], [-8.28, 11.95, 29.09], [-8.21, 10.22, 27.89], [-0.45, 6.57, 39.36], [1.11, 5.85, 37.12], [1.03, 7.58, 35.94], [-0.43, 6.58, 34.79], [1.13, 5.86, 32.53], [-0.46, 6.59, 30.21], [1.0, 7.58, 29.08], [1.13, 5.85, 27.94], [-2.09, 9.03, 39.36], [-0.53, 8.31, 37.12], [-4.71, 1.85, 35.94], [-2.07, 9.04, 34.79], [-0.51, 8.32, 32.53], [-2.09, 9.04, 30.19], [-4.73, 1.85, 29.06], [-0.51, 8.33, 27.9], [-5.1, 8.76, 39.36], [-3.53, 8.04, 37.12], [-3.62, 9.77, 35.94], [-5.07, 8.77, 34.79], [-3.51, 8.04, 32.53], [-5.09, 8.77, 30.25], [-3.65, 9.78, 29.05], [-3.6, 8.06, 27.89], [-8.1, 8.49, 39.36], [-6.54, 7.77, 37.12], [-6.63, 9.5, 35.94], [-8.08, 8.5, 34.79], [-6.52, 7.77, 32.53], [-8.1, 8.51, 30.28], [-6.66, 9.49, 29.09], [-6.61, 7.76, 28.0], [-3.46, 6.3, 39.36], [-1.89, 5.58, 37.12], [-1.98, 7.31, 35.94], [-3.43, 6.31, 34.79], [-1.87, 5.59, 32.53], [-3.44, 6.32, 30.21], [-2.01, 7.32, 28.99], [-1.93, 5.55, 27.9]], "largest_force_eV_per_A": 0.005}, "run_times": ["structure search with the learned potential PET-MAD and D3 (246 atoms): 317 s on 16 vCPUs (AMD EPYC).", "r²SCAN+rVV10 potentials and edges of a bulk crystal in our DFT code (6 atoms): 6 s on 16 vCPUs (AMD EPYC).", "HSE06 band edges of a bulk crystal in our DFT code (6 atoms): 8 s on 16 vCPUs (AMD EPYC).", "r²SCAN+rVV10 relaxation of a slab in our DFT code, 5 runs (120 to 246 atoms): 45 to 3,220 s each on 16 vCPUs (AMD EPYC, Intel Xeon).", "r²SCAN+rVV10 single point of a slab in our DFT code, 2 runs (246 atoms): 465 to 570 s each on 60 vCPUs (Intel Xeon).", "r²SCAN+rVV10 single point of a slab in our DFT code, 3 runs (120 to 126 atoms): 41 to 151 s each on 16 vCPUs (AMD EPYC, Intel Xeon)."]}